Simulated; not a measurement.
{"formula": "La2AgInSe5", "space_group": "Pnma", "property": "effective masses", "method": {"name": "r²SCAN+rVV10 without spin–orbit coupling or phonons, as the bare bands' conductivity masses, averaged over each edge's carriers at 300 K", "program": "The DFT code and BoltzTraP2 26.3.1", "known_error": "In our tests against HSE06 with spin–orbit coupling, r²SCAN's mean masses were 8% off for the electrons of 12 semiconductors and 13% off for the holes of nine, which were mostly too light."}, "notes": ["A carrier's mass is the harmonic mean over directions.", "The distance to the next band is the least at one k-point, among the states within 0.1 eV of the edge.", "Spin–orbit coupling on its heavy atoms can change the masses markedly.", "Coordinates of k are in the reciprocal axes of the conventional cell.", "The remaining notes are on the crystal's structure and ground state.", "r²SCAN+rVV10 puts Cu's and Ag's filled d levels too high, so such a compound's gap is typically 0.6 to 1.1 eV too narrow, and can close."], "values": {"electron_mass_mₑ": 0.43, "electron_masses_by_direction_mₑ": {"along b": 0.28, "along a": 0.38, "along c": 1.3}, "electron_density_of_states_mass_mₑ": 0.45, "effective_density_of_conduction_states_at_300_K_per_cm3": 7.5e+18, "conduction_bottom_at": "Γ", "distance_to_the_next_conduction_band_eV": 0.0, "hole_mass_mₑ": 1.6, "hole_masses_by_direction_mₑ": {"along b": 1.3, "along c": 1.8, "along a": 2.1}, "hole_density_of_states_mass_mₑ": 5.0, "effective_density_of_valence_states_at_300_K_per_cm3": 2.8e+20, "valence_top_at": "near k = (0.33, 0.05, 0)", "distance_to_the_next_valence_band_eV": 0.0}, "structure": {"cell": {"a": 12.002, "b": 4.167, "c": 18.152}, "sites": [["Ag", "4c", 0.0885, 0.25, 0.0057], ["La", "4c", 0.1357, 0.25, 0.4115], ["La", "4c", 0.4765, 0.25, 0.3135], ["In", "4c", 0.1912, 0.25, 0.6428], ["Se", "4c", 0.1852, 0.25, 0.8792], ["Se", "4c", 0.2454, 0.25, 0.23], ["Se", "4c", 0.3848, 0.25, 0.0378], ["Se", "4c", 0.3985, 0.25, 0.5923], ["Se", "4c", 0.4819, 0.25, 0.8099]], "relaxed_in": "r²SCAN+rVV10", "starting_structure": "a guess, made by putting other elements into another crystal's structure, and relaxing or resizing it with learned potentials"}, "ground_state": {"method": "r²SCAN+rVV10", "program": "dft", "energy_above_hull_meV_per_atom": 0, "magnetic_order": "none"}, "run_times": {"this_property": ["r²SCAN+rVV10 single point with band energies, 7 runs (36 atoms, 12 k-points): from 19 s (bands at 1 k-point) to 7.5 min (bands at 252 k-points) on 16 vCPUs, summing to 21 min.", "BoltzTraP2, band interpolation and Boltzmann transport (36 atoms, 10 bands, 594 irreducible k-points): 8 s on 4 vCPUs (AMD EPYC).", "Together these used 5.5 vCPU-hours."]}}